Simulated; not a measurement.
{"material": "F-43m ZnS(110) on I4/mmm Bi₂O₂Se(103)", "family": "junctions of semiconductors and insulators", "design": {"substrate": "Bi2O2Se", "film": "ZnS", "fit": 1}, "method": "One abrupt interface between two stoichiometric slabs in vacuum, at 0 K, with the film strained to the substrate. Indices are on the axes of each space group's standard setting. Each crystal was relaxed beforehand in r²SCAN+rVV10 in VASP. The learned potential PET-MAD ranked its faces and endings, and with D3 chose the arrangement, and but for magnetic metals and some other magnets set the film's thinning and inner displacements and each slab's far face, which DFT holds as they are. r²SCAN+rVV10 in our DFT code (PAW, 480 eV, dipole correction) relaxed up to 6 Å on each side of the interface, and the same atoms of each slab alone, for up to three pairs of endings. The values are those of the pair with the highest work of separation less the cost of its two cuts, which is the potential's less what the bare slabs gain in DFT. Band edges are those of the unstrained bulk crystals in HSE06, plus any spin–orbit shift, lined up by the atoms' potentials in each slab's middle, and followed to the interface along any field there. The spin–orbit shifts of Bi₂O₂Se are HSE06's own, on that build. They're how far the whole zone's edges move, against the mean potential, when the coupling is turned on. The spin–orbit shifts of ZnS are from r²SCAN in VASP.", "check_against_measurements": {"summary": "The valence offsets were compared with published measurements on 103 pairs, whatever face was measured, and the conduction offsets on 40, many of them derived from measured gaps. They were 0.91 and 0.93 eV off (root mean square). Half of the valence offsets were within 0.38 eV, but 19 missed by over 1 eV, and the worst by 3.9 eV. Sorted afterwards, those with a face that is said to be made neutral by a partly filled plane, or with a warning of a field, did no better than predicting no change, and those with a gap of over 6 eV were about 1.2 eV off. The work and the dipole are unchecked. About a fifth of the library was added after this comparison: most of its magnets, ordered alloys and semimetals, every crystal of over 24 atoms, and those with Pr, Nd or a noble gas.", "properties": {"valence offset": {"bar": "missed, with a mean error in a change of 0.92 eV, against a bar of 0.35 and 1.76 for predicting no change", "least_change_taken_as_resolved": "0.95 eV"}, "conduction offset": {"bar": "missed, with a mean error in a change of 0.70 eV, against a bar of 0.35 and 1.42 for predicting no change", "least_change_taken_as_resolved": "0.95 eV"}}}, "known_limit": "Our DFT code often warns that a k-mesh, which is shifted off Γ, lacks the crystal's symmetry. For 107 bulk crystals with that warning, the HSE06 gaps were within 0.1 eV of VASP's. Its effect on the slabs is untested.", "warnings": ["Nothing tests how far the two crystals would react in time, or whether this interface could be grown. Other faces, endings or oxygen contents can give very different values."], "caution": "Some of these results are doubtful; see the notes after them.", "substrate": {"formula": "Bi2O2Se", "space_group": "I4/mmm", "lattice_lengths_A": [3.884, 3.884, 12.224], "face": "(103)", "cells_in_the_ending": 1, "outer_planes_before_relaxing": "O, BiSe at 0.6 Å, Bi at 0.9 Å, O at 1.4 Å", "on_the_relaxed_bare_face": "each element's outermost atom lies at a depth of 0.0 Å for O, 0.6 Å for Bi and 0.8 Å for Se", "hse06_gap_eV": 0.86, "r2scan_rvv10_gap_without_spin_orbit_coupling_eV": 0.85, "spin_orbit_coupling_included": true, "bare_ionisation_energy_eV": 5.48, "bare_electron_affinity_eV": 4.62}, "film": {"formula": "ZnS", "space_group": "F-43m", "lattice_lengths_A": [5.37, 5.37, 5.37], "face": "(110)", "cells_in_the_ending": 1, "outer_planes_before_relaxing": "ZnS, ZnS at 1.9 Å", "on_the_relaxed_bare_face": "each element's outermost atom lies at a depth of 0.0 Å for S and 0.5 Å for Zn", "note": "The lattice lengths are the unstrained crystal's, and the bare levels the strained film's.", "hse06_gap_eV": 3.4, "r2scan_rvv10_gap_without_spin_orbit_coupling_eV": 2.7, "spin_orbit_coupling_included": true, "bare_ionisation_energy_eV": 6.78, "bare_electron_affinity_eV": 3.37}, "fit": "3 cells of ZnS(110) on 2 of Bi₂O₂Se(103), with [1-10] along [010], in 65.6 Å² and 140 atoms; the film is strained by +4.8% and +2.3% in the plane and −2.5% along its normal", "values": {"valence_offset_eV": -0.56, "conduction_offset_eV": 1.99, "work_of_separation_J_per_m2": 0.61, "shortest_distance_across_A": 1.97, "interface_dipole_eV": 0.74, "alignment": "straddling (type I), with the lower conduction edge in Bi₂O₂Se and the higher valence edge in Bi₂O₂Se"}, "standard_errors": {}, "definitions": {"valence_offset_eV": "The film's valence edge less the substrate's.", "conduction_offset_eV": "The film's conduction edge less the substrate's.", "work_of_separation_J_per_m2": "The energy to part the interface into two relaxed slabs, with the film still strained.", "shortest_distance_across_A": "The shortest distance between an atom of the substrate and one of the film.", "interface_dipole_eV": "How far joining raises the film's levels against the substrate's, from where a common vacuum level puts them."}, "search": ["the learned potential PET-MAD, with D3's dispersion, relaxed 32 placings, and has a work of separation of 0.61 J/m² for this one", "Bi₂O₂Se ends, before relaxing and in one cell of its face, in O, BiSe at 0.6 Å, Bi at 0.9 Å, O at 1.4 Å", "ZnS ends, before relaxing and in one cell of its face, in ZnS, ZnS at 1.9 Å"], "other_endings": [], "bonding": "shortest distance across 1.97 Å (Zn–O, the film's atom first); contacts within 1.17 times their covalent radii and 0.7 Å of both atoms' shortest: Zn–O 1.5 per nm² at 1.97 Å, Zn–Se 1.5 per nm² at 2.52 Å, S–Bi 1.5 per nm² at 2.79 Å", "structure": {"cell_A": [[3.884, 0.0, 0.0], [0.0, 16.889, 0.0], [0.0, 0.0, 53.76]], "symbols": "O Bi Se Bi O O Bi Se Bi O O Bi Se Bi O O Bi Se Bi O O Bi Se Bi O O Bi Se Bi O O Bi Se Bi O O Bi Se Bi O O Bi Se Bi O O Bi Se Bi O O Bi Se Bi O O Bi Se Bi O O Bi Se Bi O O Bi Se Bi O O Bi Se Bi O O Bi Se Bi O Zn S Zn S Zn S Zn S Zn S Zn S Zn S Zn S Zn S Zn S Zn S Zn S Zn S Zn S Zn S Zn S Zn S Zn S Zn S Zn S Zn S Zn S Zn S Zn S Zn S Zn S Zn S Zn S Zn S Zn S", "substrate_atoms": 80, "positions_from_the_learned_potential_A": [[1.91, 6.69, 7.07], [1.92, 4.45, 7.6], [3.87, 1.99, 7.86], [3.8, 7.52, 7.9], [3.86, 5.38, 8.41], [1.93, 4.14, 9.79], [1.94, 1.85, 10.2], [1.97, 7.63, 10.43], [3.87, 4.98, 10.75], [3.88, 2.8, 11.21], [1.94, 1.41, 12.58], [3.88, 7.6, 13.11], [1.94, 4.96, 13.28], [3.88, 2.32, 13.45], [3.88, 0.07, 13.98], [3.88, 7.17, 15.39], [3.88, 4.92, 15.92], [1.94, 2.28, 16.09], [1.94, 8.08, 16.26], [1.94, 5.83, 16.79], [3.88, 4.49, 18.2], [3.88, 2.24, 18.74], [3.88, 8.04, 18.9], [1.94, 5.4, 19.07], [1.94, 3.15, 19.61], [3.88, 1.81, 21.01], [1.94, 8.0, 21.55], [3.88, 5.36, 21.71], [1.94, 2.72, 21.88], [1.94, 0.47, 22.42], [1.97, 7.47, 23.75], [2.04, 5.31, 24.26], [0.01, 2.57, 24.52], [1.88, 0.15, 24.67], [0.08, 6.16, 25.17], [2.08, 4.94, 26.61], [2.18, 2.8, 27.36], [0.01, 16.68, 27.61], [0.13, 5.88, 27.36], [0.2, 3.72, 27.96], [3.86, 15.13, 7.07], [3.86, 12.89, 7.6], [1.93, 10.44, 7.86], [1.86, 15.97, 7.9], [1.92, 13.82, 8.41], [3.88, 12.58, 9.79], [3.88, 10.29, 10.2], [0.03, 16.08, 10.43], [1.93, 13.43, 10.75], [1.93, 11.24, 11.21], [3.88, 9.85, 12.58], [1.94, 16.04, 13.11], [3.88, 13.4, 13.28], [1.94, 10.76, 13.45], [1.94, 8.51, 13.98], [1.94, 15.61, 15.39], [1.94, 13.36, 15.92], [3.88, 10.72, 16.09], [3.88, 16.53, 16.26], [3.88, 14.27, 16.79], [1.94, 12.93, 18.2], [1.94, 10.68, 18.74], [1.94, 16.49, 18.9], [3.88, 13.85, 19.07], [3.88, 11.59, 19.61], [1.94, 10.25, 21.01], [3.88, 16.44, 21.55], [1.94, 13.81, 21.71], [3.88, 11.17, 21.88], [3.88, 8.91, 22.42], [3.85, 16.06, 23.84], [3.79, 13.81, 24.43], [1.92, 11.21, 24.59], [0.11, 8.46, 24.76], [1.87, 14.74, 25.32], [3.73, 13.32, 26.67], [3.46, 11.13, 27.11], [1.94, 8.32, 26.99], [1.86, 14.4, 27.57], [1.64, 11.76, 28.16], [2.95, 15.28, 46.16], [1.01, 16.32, 46.69], [1.02, 12.09, 44.84], [2.96, 13.45, 44.77], [2.96, 14.9, 42.89], [1.02, 16.28, 42.93], [1.02, 0.82, 41.07], [2.96, 13.45, 41.07], [2.96, 14.89, 39.22], [1.02, 16.26, 39.22], [1.02, 12.08, 37.37], [2.96, 13.45, 37.37], [2.96, 14.89, 35.52], [1.02, 16.26, 35.52], [1.03, 12.1, 33.68], [2.96, 13.45, 33.69], [2.97, 14.9, 31.85], [0.98, 16.25, 31.79], [1.44, 12.19, 30.08], [3.35, 13.51, 30.06], [2.95, 4.02, 46.16], [1.01, 5.06, 46.69], [1.02, 0.83, 44.84], [2.96, 2.19, 44.77], [2.96, 3.65, 42.89], [1.02, 5.02, 42.93], [1.02, 6.45, 41.07], [2.96, 2.19, 41.07], [2.96, 3.63, 39.22], [1.02, 5.0, 39.22], [1.02, 0.82, 37.37], [2.96, 2.19, 37.37], [2.96, 3.63, 35.52], [1.02, 5.0, 35.52], [1.02, 0.81, 33.64], [2.96, 2.19, 33.65], [2.81, 3.58, 31.76], [0.92, 4.96, 31.81], [0.48, 0.72, 29.91], [2.43, 2.06, 30.02], [2.95, 9.65, 46.16], [1.01, 10.69, 46.69], [1.02, 6.46, 44.84], [2.96, 7.82, 44.77], [2.96, 9.27, 42.89], [1.02, 10.65, 42.93], [1.02, 12.08, 41.07], [2.96, 7.82, 41.07], [2.96, 9.26, 39.22], [1.02, 10.63, 39.22], [1.02, 6.45, 37.37], [2.96, 7.82, 37.37], [2.96, 9.26, 35.52], [1.02, 10.63, 35.52], [0.99, 6.44, 33.7], [2.95, 7.82, 33.68], [3.09, 9.34, 31.87], [1.16, 10.67, 31.81], [1.19, 6.87, 30.61], [3.13, 7.9, 30.06]], "relaxed_positions_A": [[1.91, 6.69, 7.07], [1.92, 4.45, 7.6], [3.87, 1.99, 7.86], [3.8, 7.52, 7.9], [3.86, 5.38, 8.41], [1.93, 4.14, 9.79], [1.94, 1.85, 10.2], [1.97, 7.63, 10.43], [3.87, 4.98, 10.75], [3.88, 2.8, 11.21], [1.94, 1.41, 12.58], [3.88, 7.6, 13.11], [1.94, 4.96, 13.28], [3.88, 2.32, 13.45], [3.88, 0.07, 13.98], [3.88, 7.17, 15.39], [3.88, 4.92, 15.92], [1.94, 2.28, 16.09], [1.94, 8.08, 16.26], [1.94, 5.83, 16.79], [3.88, 4.49, 18.2], [3.88, 2.24, 18.74], [3.88, 8.04, 18.9], [1.94, 5.4, 19.07], [1.94, 3.15, 19.61], [3.88, 1.81, 21.01], [1.94, 8.0, 21.55], [3.88, 5.36, 21.71], [1.94, 2.72, 21.88], [1.94, 0.47, 22.42], [1.97, 7.48, 23.75], [2.04, 5.33, 24.27], [0.01, 2.57, 24.52], [1.88, 0.16, 24.66], [0.08, 6.16, 25.18], [2.07, 4.95, 26.63], [2.17, 2.82, 27.35], [0.0, 16.68, 27.63], [0.11, 5.9, 27.38], [0.18, 3.71, 27.96], [3.86, 15.13, 7.07], [3.86, 12.89, 7.6], [1.93, 10.44, 7.86], [1.86, 15.97, 7.9], [1.92, 13.82, 8.41], [3.88, 12.58, 9.79], [3.88, 10.29, 10.2], [0.03, 16.08, 10.43], [1.93, 13.43, 10.75], [1.93, 11.24, 11.21], [3.88, 9.85, 12.58], [1.94, 16.04, 13.11], [3.88, 13.4, 13.28], [1.94, 10.76, 13.45], [1.94, 8.51, 13.98], [1.94, 15.61, 15.39], [1.94, 13.36, 15.92], [3.88, 10.72, 16.09], [3.88, 16.53, 16.26], [3.88, 14.27, 16.79], [1.94, 12.93, 18.2], [1.94, 10.68, 18.74], [1.94, 16.49, 18.9], [3.88, 13.85, 19.07], [3.88, 11.59, 19.61], [1.94, 10.25, 21.01], [3.88, 16.44, 21.55], [1.94, 13.81, 21.71], [3.88, 11.17, 21.88], [3.88, 8.91, 22.42], [3.85, 16.07, 23.84], [3.78, 13.82, 24.45], [1.92, 11.21, 24.61], [0.1, 8.45, 24.76], [1.87, 14.74, 25.33], [3.73, 13.31, 26.68], [3.47, 11.14, 27.14], [1.96, 8.31, 26.99], [1.86, 14.41, 27.57], [1.64, 11.73, 28.18], [2.95, 15.28, 46.18], [1.01, 16.32, 46.71], [1.01, 12.08, 44.86], [2.95, 13.45, 44.79], [2.96, 14.9, 42.92], [1.01, 16.27, 42.95], [1.01, 0.82, 41.09], [2.95, 13.44, 41.09], [2.95, 14.89, 39.24], [1.01, 16.26, 39.24], [1.01, 12.07, 37.39], [2.95, 13.44, 37.39], [2.95, 14.89, 35.54], [1.01, 16.26, 35.54], [1.02, 12.1, 33.7], [2.96, 13.44, 33.71], [2.96, 14.9, 31.86], [0.98, 16.25, 31.81], [1.44, 12.18, 30.09], [3.36, 13.51, 30.07], [2.95, 4.02, 46.18], [1.01, 5.06, 46.71], [1.01, 0.82, 44.86], [2.95, 2.19, 44.79], [2.96, 3.64, 42.92], [1.01, 5.01, 42.95], [1.01, 6.45, 41.09], [2.95, 2.18, 41.09], [2.95, 3.63, 39.24], [1.01, 5.0, 39.24], [1.01, 0.82, 37.39], [2.95, 2.18, 37.39], [2.95, 3.63, 35.54], [1.01, 5.0, 35.54], [1.02, 0.81, 33.65], [2.96, 2.19, 33.67], [2.81, 3.57, 31.77], [0.92, 4.95, 31.84], [0.47, 0.71, 29.92], [2.42, 2.06, 30.03], [2.95, 9.65, 46.18], [1.01, 10.69, 46.71], [1.01, 6.45, 44.86], [2.95, 7.82, 44.79], [2.96, 9.27, 42.92], [1.01, 10.64, 42.95], [1.01, 12.07, 41.09], [2.95, 7.81, 41.09], [2.95, 9.26, 39.24], [1.01, 10.63, 39.24], [1.01, 6.45, 37.39], [2.95, 7.81, 37.39], [2.95, 9.26, 35.54], [1.01, 10.63, 35.54], [0.98, 6.43, 33.72], [2.94, 7.81, 33.7], [3.1, 9.34, 31.88], [1.16, 10.66, 31.83], [1.2, 6.86, 30.64], [3.14, 7.88, 30.08]], "largest_force_eV_per_A": 0.025}, "notes_on_the_results": {"warnings": ["The comparison with measurements had no search of the whole zone, and took every spin–orbit shift from r²SCAN, so it doesn't test how the edges of Bi₂O₂Se are found here."]}, "run_times": ["structure search with the learned potential PET-MAD and D3 (140 atoms): 281 s on 16 vCPUs (AMD EPYC).", "r²SCAN+rVV10 potentials and edges of a bulk crystal in our DFT code, 2 runs (2 to 5 atoms): 4 to 5 s each on 16 vCPUs (AMD EPYC).", "HSE06 band edges of a bulk crystal in our DFT code, 2 runs (2 to 5 atoms): 6 to 9 s each on 16 vCPUs (AMD EPYC, Intel Xeon).", "r²SCAN+rVV10 relaxation of a slab in our DFT code, 3 runs (60 to 140 atoms): 107 to 272 s each on 16 vCPUs (AMD EPYC, Intel Xeon).", "r²SCAN+rVV10 single point of a slab in our DFT code, 3 runs (60 to 140 atoms): 29 to 296 s each on 16 vCPUs (AMD EPYC).", "HSE06 band edges of Bi₂O₂Se, at listed points and over the zone, in our DFT code (5 atoms): 14 s on 16 vCPUs (AMD EPYC).", "HSE06 band edges of Bi₂O₂Se over the zone, without and with spin–orbit coupling, each started from r²SCAN, in our DFT code (5 atoms): 34 s on 16 vCPUs (Intel Xeon).", "HSE06 band edges of ZnS, at listed points and over the zone, in our DFT code (2 atoms): 8 s on 16 vCPUs (AMD EPYC)."]}